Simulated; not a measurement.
{"film": "amorphous In–Ga–Zn oxide (In:Ga:Zn = 3:1:2)", "defect": "an oxygen vacancy", "series": "Oxygen vacancies in amorphous In–Ga–Zn oxide (In:Ga:Zn = 3:1:2), from site to site", "method": "Plane-wave PAW DFT in our DFT code, at the one k-point (¼, ¼, ¼) and at the film's own fixed lattice. r²SCAN found the structures, with the middle of a smooth cutoff at 330 eV in the searches and then at 540 eV. HSE06, DD-PBE0 and HISS are single points at those structures, at 510 eV. DD-PBE0 has 1/ε∞ = 0.26 of exact exchange, by the film's calculated ε∞, and HISS is a double range-separated hybrid. An even number of electrons was relaxed without spin, and then tested for a lower magnetic state in r²SCAN, but in the hybrids only at saddles with a narrow gap. \"HSE06, relaxed\" is no single point, but has each structure converged again in HSE06. At each charge DFT relaxed starting structures about the site, and for a full shell that stayed there a learned potential proposed more. The lowest form at the site was taken, which needn't be the lowest in the cell. Where hops were searched, it then settled, step by step, into any lower minimum that it reaches with its electrons kept, either over less than 0.2 eV or, if that minimum is no hop away, by a way no higher than its lowest hop. Values are for the settled form unless they say otherwise. A vacancy lies at that O site of the perfect film which is left over when all O are matched to those by the least movement, so it can move while trapped electrons stay on some of the same metals. An ionised one often settles at another site, and its main level then includes that move. Annealing, which wasn't done, would let an ionised one find lower sites and the glass close up further about it, and so raise its levels. A hop moves an O or H by over 1.5 Å to another site, or changes what an H is bonded to. It keeps any trapped electrons at every minimum and saddle on its way, and in r²SCAN has a barrier back of at least 0.15 eV. Its barrier is r²SCAN's highest saddle over the start, with no zero-point energy or correction for images. Where it has several, those within 0.1 eV of that one were tested too, and some lower ones, as where its prefactor is large. Its rate adds the waiting time over any of them that lengthens the wait by a quarter or more in some method. An untested one may still be the slowest. A rate is along that one way, and counts no time in any minimum but the start. A hop's end may fall further. A single hop may be undone, so these aren't the activation energies of diffusion. Climbing-image nudged elastic bands (NEBs) ran towards the likeliest neighbouring minima. A saddle was sought at each hump, and any that converged was relaxed down both sides, until saddles, or NEBs with no hump, joined the two ends, or a few rounds had run. The lowest hops found are given, with each sort of end in turn. Rates are from harmonic transition-state theory with quantum modes and no thermal expansion, times Skodje and Truhlar's tunnelling factor for a parabolic barrier. A prefactor is one saddle's rate divided by exp(−barrier/kT), so it includes the zero-point energy, which the barrier leaves out. Every method's rate has r²SCAN's prefactor, in which any other mode within 15 cm⁻¹ of zero counts as 15. The modes are the whole cell's, at the lower cutoff. Structures and charges are r²SCAN's. In, Ga and Zn count as bonded to O within 2.65, 2.35 and 2.5 Å, and to H within 2.45, 2.2 and 2.25. A bond to O is broken or made if it passes that by 0.15 Å on both sides. Coordinates are in Å from the O, the vacant site, the H or the middle of two H.", "film's_making": "The film is modelled by 7 cubic, periodic and stoichiometric cells of 168 atoms, with no surface and no hydrogen of their own. A learned potential cooled each from a melt, at 10 K/ps from 1,900 to 700 K, at no pressure. 1 more of this film's cells was dropped for beginning to crystallise. r²SCAN relaxed the cells to zero pressure, though a cube keeps a shear stress of about 1 GPa, and aged them: it put a vacancy (neutral, and +2) or a proton at each O, or a hydride beside each metal atom, relaxed, undid that and relaxed again, and kept any form that was over 0.04 eV lower with no O–O or metal–metal bond. A wider search can still find lower ones. A sputtered or ALD film isn't made so, and its structure may differ.", "known_errors": "At 34 sites r²SCAN's search was repeated with twice the effort and another seed. Of their 50 lowest barriers, 37 stayed within 0.05 eV. The rest moved by a median of 24%, and three several-fold, mostly as the defect began in another form. At the full cutoff and with opposite finite differences, 12 hops' r²SCAN prefactors moved by 0.08 of a decade (root mean square; 20%), but the harmonic approximation itself wasn't tested. Converged again in cells eight times as large, in r²SCAN at the lower cutoff, 61 barriers moved by 0.10 eV (root mean square; 12% of their mean), and most where the defect rearranges the film widely. Nine more had saddles whose filled level lay over r²SCAN's conduction edge or within 0.3 eV of it, and at least four of those ionised. Even with their electrons kept at the defect, the nine fell by 25% on average (17% in HSE06 at those structures), and two by over 75%. At the same structures, 31 r²SCAN barriers differed in VASP by 0.05 eV (root mean square; 6%). Against the RPA at the same structures, 36 barriers of defects with H were on average 12% lower in r²SCAN, and 7 to 8% in HSE06 and DD-PBE0, while HISS's scattered by 12%. For 24 of bare vacancies, the root mean square difference was 5% in HSE06 and DD-PBE0, 10% in r²SCAN and 14% in HISS. ", "lab_check": "We found no measured barrier or rate that is known to be this defect's, so these values are unchecked. Models of films' anneals and transistors' drift that were built on like calculations have missed their tests against measurements.", "cell": {"atoms": "In36 Ga12 Zn24 O96", "side_Å": 12.86, "film's_density_g/cm³": 6.19}, "site": "cell 6, site 90 (In3), an O that was chosen at random, apart from its cell's others", "charges": [{"charge": "+2", "start": {"vacant_O_site_in_the_perfect_film": {"its_metals_(and_how_many_O_each_has)": "In at 2.09 Å (5 O), In at 2.10 Å (5 O), In at 2.15 Å (5 O)", "Bader_charge_e": -1.26, "electron's_potential_energy_over_the_mean_at_O_eV": 0.07}}, "search": "12 relaxations at neighbouring places, 24 NEBs and 30 saddles", "hops": [{"hop": "the vacancy moves", "saddles_on_the_way": 1, "film's_change": {"furthest_move": "O by 2.45 Å", "move_over_0.5_Å": "4 O and 2 In", "bonds_broken": "3 In–O and 3 Zn–O", "bonds_made": "3 In–O and 1 Zn–O"}, "saddle": {"its_unstable_mode_moves_most": "O", "moving_O's_metals": "In at 2.00 Å (5 O), In at 2.03 Å (5 O), Zn at 2.43 Å (5 O)", "atoms_within_3.5_Å_of_the_moving_O_xyz": "O 0.00 0.00 0.00; In 1.69 1.04 0.22; In -0.35 -0.57 -1.92; Zn -1.88 1.53 -0.22; O -1.35 1.23 -2.19; O -1.73 1.81 1.68; O -0.73 -2.67 -1.19; O -2.10 -1.60 1.51; Zn -0.15 1.56 2.71; O 0.18 -0.34 3.17; O 1.15 2.53 1.65; O 2.60 1.06 -1.71", "imaginary_wavenumber_cm⁻¹": 68}, "end": {"metals_about_the_emptied_site": "In2Zn"}, "end_over_the_start_eV": {"r²SCAN": -1.19, "HSE06": -1.19, "DD-PBE0": -1.18, "HISS": -1.2, "HSE06, relaxed": -1.2}, "barrier_eV": {"r²SCAN": 0.94, "HSE06": 0.96, "DD-PBE0": 0.97, "HISS": 1.06, "HSE06, relaxed": 0.96}, "barrier's_range_across_methods": {"eV": 0.12, "percent_of_their_mean": 12}, "zero-point_change_eV": -0.01, "rates": {"100 °C": {"prefactor_THz": 10.0, "log10_of_the_rate_per_second": {"r²SCAN": 0.3, "HSE06": 0.1, "DD-PBE0": -0.1, "HISS": -1.3, "HSE06, relaxed": 0.1}, "range_in_decades": 1.6}, "250 °C": {"prefactor_THz": 10.0, "log10_of_the_rate_per_second": {"r²SCAN": 4.0, "HSE06": 3.8, "DD-PBE0": 3.7, "HISS": 2.8, "HSE06, relaxed": 3.8}, "range_in_decades": 1.2}, "400 °C": {"prefactor_THz": 10.0, "log10_of_the_rate_per_second": {"r²SCAN": 6.0, "HSE06": 5.8, "DD-PBE0": 5.7, "HISS": 5.1, "HSE06, relaxed": 5.8}, "range_in_decades": 0.9}}}, {"hop": "the vacancy moves", "saddles_on_the_way": 2, "film's_change": {"furthest_move": "O by 2.36 Å", "move_over_0.5_Å": "11 O, 1 Zn, 5 In and 1 Ga", "bonds_broken": "6 In–O, 1 Ga–O and 3 Zn–O", "bonds_made": "4 In–O and 1 Zn–O"}, "saddle": {"its_unstable_mode_moves_most": "O", "moving_O's_metals": "In at 1.98 Å (4 O), In at 2.00 Å (5 O)", "atoms_within_3.5_Å_of_the_moving_O_xyz": "O 0.00 0.00 0.00; In -1.10 0.15 -1.64; In 1.20 1.52 0.47; O -1.81 -1.85 -1.13; O 1.63 2.10 -1.56; O 3.11 0.23 -0.16; O -0.73 0.59 3.20; In 2.77 -1.69 -0.85; O -3.01 -0.61 1.56; O -0.01 0.40 -3.45", "imaginary_wavenumber_cm⁻¹": 54}, "end": {"metals_about_the_emptied_site": "In3Zn"}, "end_over_the_start_eV": {"r²SCAN": 0.59, "HSE06": 0.71, "DD-PBE0": 0.72, "HISS": 0.74, "HSE06, relaxed": 0.71}, "barrier_eV": {"r²SCAN": 1.1, "HSE06": 1.23, "DD-PBE0": 1.24, "HISS": 1.36, "HSE06, relaxed": 1.2}, "barrier's_range_across_methods": {"eV": 0.26, "percent_of_their_mean": 21}, "zero-point_change_eV": -0.05, "rates": {"100 °C": {"prefactor_THz": 1000.0, "log10_of_the_rate_per_second": {"r²SCAN": 0.2, "HSE06": -1.6, "DD-PBE0": -1.8, "HISS": -3.3, "HSE06, relaxed": -1.2}, "range_in_decades": 3.5}, "250 °C": {"prefactor_THz": 950.0, "log10_of_the_rate_per_second": {"r²SCAN": 4.4, "HSE06": 3.1, "DD-PBE0": 3.0, "HISS": 1.9, "HSE06, relaxed": 3.4}, "range_in_decades": 2.5}, "400 °C": {"prefactor_THz": 910.0, "log10_of_the_rate_per_second": {"r²SCAN": 6.7, "HSE06": 5.8, "DD-PBE0": 5.6, "HISS": 4.8, "HSE06, relaxed": 6.0}, "range_in_decades": 1.9}}}, {"hop": "the vacancy moves", "saddles_on_the_way": 3, "at_the_highest": "a rearrangement on the way", "film's_change": {"furthest_move": "O by 3.18 Å", "move_over_0.5_Å": "5 O, 1 Zn, 1 Ga and 5 In", "bonds_broken": "5 In–O, 1 Ga–O and 2 Zn–O", "bonds_made": "5 In–O, 2 Ga–O and 1 Zn–O"}, "saddle": {"its_unstable_mode_moves_most": "Ga", "moving_O's_metals": "Zn at 1.98 Å (5 O), In at 2.05 Å (5 O), Ga at 2.22 Å (4 O), In at 2.49 Å (6 O)", "atoms_within_3.5_Å_of_the_moving_O_xyz": "O 0.00 0.00 0.00; Zn -0.27 0.84 1.77; In -0.01 1.28 -1.61; Ga 1.43 -1.48 0.85; In -1.28 -1.88 -1.02; O 0.14 -1.42 2.08; O 0.91 -2.36 -0.74; O -1.53 -0.06 -2.31; O 2.99 -0.77 0.24; In 2.10 -1.14 -2.16; O -2.61 -1.08 1.60; O 1.65 0.76 2.69; O 2.19 1.00 -2.22; O 0.19 2.80 1.77; O 0.45 3.17 -1.06", "imaginary_wavenumber_cm⁻¹": 116}, "end": {"metals_about_the_emptied_site": "InGaZn"}, "end_over_the_start_eV": {"r²SCAN": 0.11, "HSE06": 0.34, "DD-PBE0": 0.38, "HISS": 0.76, "HSE06, relaxed": 0.33}, "barrier_eV": {"r²SCAN": 1.11, "HSE06": 1.35, "DD-PBE0": 1.37, "HISS": 1.71, "HSE06, relaxed": 1.36}, "barrier's_range_across_methods": {"eV": 0.61, "percent_of_their_mean": 44}, "zero-point_change_eV": -0.12, "rates": {"100 °C": {"prefactor_THz": 4200.0, "log10_of_the_rate_per_second": {"r²SCAN": 0.7, "HSE06": -2.7, "DD-PBE0": -2.9, "HISS": -7.5, "HSE06, relaxed": -2.8}, "range_in_decades": 8.2}, "250 °C": {"prefactor_THz": 2700.0, "log10_of_the_rate_per_second": {"r²SCAN": 4.8, "HSE06": 2.4, "DD-PBE0": 2.2, "HISS": -1.1, "HSE06, relaxed": 2.3}, "range_in_decades": 5.8}, "400 °C": {"prefactor_THz": 2200.0, "log10_of_the_rate_per_second": {"r²SCAN": 7.1, "HSE06": 5.2, "DD-PBE0": 5.0, "HISS": 2.5, "HSE06, relaxed": 5.1}, "range_in_decades": 4.5}}, "notes": ["Its prefactor is unusually large, as the modes are much softer at the saddle. The harmonic rate may be too high, or another of its saddles may limit it."]}]}, {"charge": "0", "start": {"vacant_O_site_in_the_perfect_film": {"its_metals_(and_how_many_O_each_has)": "In at 2.09 Å (5 O), In at 2.10 Å (5 O), In at 2.15 Å (5 O)", "Bader_charge_e": -1.26, "electron's_potential_energy_over_the_mean_at_O_eV": 0.07}, "trapped_electrons": {"of_the_highest_filled_level": "In with 4 O has 19% (and gains 0.61 e), In with 4 O has 17% (and gains 0.46 e)", "closest_of_those_metals": "In–In at 3.30 Å, against 3.69 in the perfect film"}}, "search": "13 relaxations at neighbouring places, 15 NEBs and 15 saddles", "ionising": "It can give electrons to the conduction band. In r²SCAN the lowest such way found has its top 0.31 eV over the start. That is only an upper bound, and has no rate, since the band lies well over its true edge at this k-point. That way is lower than any hop that was found at this charge, so in r²SCAN it would probably ionise first.", "hops": [{"hop": "the vacancy moves", "saddles_on_the_way": 1, "film's_change": {"furthest_move": "O by 1.83 Å", "move_over_0.5_Å": "2 O, 1 Zn and 1 In", "bonds_broken": "2 In–O, 1 Ga–O and 1 Zn–O", "bonds_made": "3 In–O and 1 Zn–O"}, "saddle": {"its_unstable_mode_moves_most": "O", "moving_O's_metals": "Zn at 2.01 Å (4 O), In at 2.10 Å (4 O), In at 2.34 Å (5 O)", "atoms_within_3.5_Å_of_the_moving_O_xyz": "O 0.00 0.00 0.00; Zn -0.16 -1.81 -0.86; In -0.74 1.60 -1.15; In 2.33 -0.16 -0.03; Ga -2.50 -0.55 0.97; O 1.83 -2.04 -0.99; O -1.47 -2.12 -2.24; In 0.98 3.17 0.96; O 0.39 1.83 -2.91; O -2.71 1.31 -1.76; O -2.57 0.85 2.21", "imaginary_wavenumber_cm⁻¹": 220}, "end": {"trapped_electrons": {"of_the_highest_filled_level": "Ga with 3 O has 27% (and gains 0.83 e), In with 4 O has 6% (and gains 0.21 e)", "closest_of_those_metals": "Ga–In at 3.11 Å, against 3.46 in the perfect film"}, "metals_about_the_emptied_site": "InGaZn2"}, "end_over_the_start_eV": {"r²SCAN": 0.97, "HSE06": 0.95, "DD-PBE0": 0.95, "HISS": 1.05, "HSE06, relaxed": 0.94}, "barrier_eV": {"r²SCAN": 1.61, "HSE06": 1.82, "DD-PBE0": 1.89, "HISS": 2.21, "HSE06, relaxed": 1.81}, "barrier's_range_across_methods": {"eV": 0.6, "percent_of_their_mean": 32}, "zero-point_change_eV": -0.07, "rates": {"100 °C": {"prefactor_THz": 390.0, "log10_of_the_rate_per_second": {"DD-PBE0": -11.0, "HISS": -15.3, "HSE06, relaxed": -9.9}, "range_in_decades": 5.3}, "250 °C": {"prefactor_THz": 310.0, "log10_of_the_rate_per_second": {"DD-PBE0": -3.7, "HISS": -6.8, "HSE06, relaxed": -3.0}, "range_in_decades": 3.8}, "400 °C": {"prefactor_THz": 280.0, "log10_of_the_rate_per_second": {"DD-PBE0": 0.3, "HISS": -2.1, "HSE06, relaxed": 0.9}, "range_in_decades": 3.0}}, "notes": ["At the saddle, in r²SCAN and HSE06, the highest filled level lies over the conduction edge or within 0.3 eV of it, so in a larger cell the band may take its electrons.", "At the saddle, in DD-PBE0 and HISS, two electrons are unpaired, though the structure was found without spin."]}]}], "note_on_the_runs": "A run of rough relaxations has up to four, with the time of all and the steps of the longest.", "run_times": ["rough r²SCAN relaxations of a search, in our DFT code, 7 runs (167 atoms): 53 to 560 s each on 8 vCPUs (AMD EPYC).", "rough r²SCAN bands, with their saddles and descents, in our DFT code, 39 runs (167 atoms): 128 to 2,478 s each on 8 vCPUs (AMD EPYC, Intel Xeon).", "r²SCAN saddle search and single point, in our DFT code, 4 runs (167 atoms): 312 to 401 s each on 8 vCPUs (AMD EPYC).", "single points in HSE06, DD-PBE0, HISS, with the search for lower states, in our DFT code, 8 runs (167 atoms): 39 to 280 s each on one H200.", "HSE06 saddle search and single point, in our DFT code, 4 runs (167 atoms): 28 to 42 s each on one H200.", "r²SCAN relaxation and single point, in our DFT code, 5 runs (167 atoms): 208 to 264 s each on 8 vCPUs (AMD EPYC).", "HSE06 relaxation and single point, in our DFT code, 4 runs (167 atoms): 23 to 28 s each on one H200.", "the whole cell's rough r²SCAN force constants, by finite differences, in our DFT code, 6 runs (167 atoms): 172 to 202 s each on one H200.", "the whole cell's rough r²SCAN force constants, by finite differences, in our DFT code (167 atoms): 201 s on one H100.", "single points in r²SCAN, HSE06, DD-PBE0, HISS, with the search for lower states, in our DFT code, 2 runs (167 atoms): 42 to 68 s each on one H100."]}